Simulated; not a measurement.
{"material": "P6₃/mmc La(0001) on P-42₁m BaSe₃(100)", "family": "metals on semiconductors and insulators", "design": {"substrate": "BaSe3", "film": "La", "fit": 1}, "method": "Our DFT code. r²SCAN+rVV10 with PAW at 480 eV and a dipole correction, on two stoichiometric slabs that meet at one interface, in vacuum. A metal's slab is about 12 Å thick, and another's about 18 to 22 Å, or less in the densest crystals. The learned potential PET-MAD, with D3, thins the strained film, relaxes each slab's far face, and searches the placings of a few stored endings. It moves a magnetic metal, and some other magnets, only as a whole, and those thin as a usual metal does. For up to three pairs of endings, DFT then relaxes up to 6 Å on each side of the interface, with the rest of the film rigid, and the same atoms of each slab alone. The values are those of the pair with the highest work of separation less the cost of its two cuts, which is the potential's less what the bare slabs gain in DFT. Band edges are the unstrained bulk crystals' in HSE06, plus spin–orbit shifts from r²SCAN in VASP where an element is as heavy as Cu (in a magnet, only with Se, Br, Te or I). They are lined up by the atoms' potentials in each slab's middle, and followed to the interface along any field there. Where a metal's carriers enter r²SCAN's own bands, they are read just behind the relaxed atoms. The crystals were relaxed once beforehand in VASP's r²SCAN+rVV10, and PET-MAD ranked their faces.", "check_against_measurements": {"summary": "The barriers were compared with published measurements on 249 pairs, whatever face was measured and with a pair's two barriers related by its measured gap, and were 0.45 eV off for electrons and 0.53 for holes (root mean square), with the largest misses on wide gaps. Their differences between two substrates under one metal beat predicting none, though for electrons only narrowly without the gaps of over 5 eV, but those between two metals on one substrate didn't: they were 0.44 eV off against 0.38, though 70% of those measured at 0.2 eV or more had the right sign. The works were compared with those of 62 pairs, mostly from liquid drops on ceramics or glass and then raised by 28% (the median by which the solid metals' calculated surface energies exceed their liquids' measured surface tensions), and were 0.76 J/m² too high on average, most of all on nitrides, SiC and diamond, and their differences were worse than predicting none (1.04 against 0.54 J/m²). The dipole is unchecked. Where two metals' barriers were calculated to differ by 0.65 eV or more, the measured difference was typically a third of that, so a ranking of metals is the calculation's, and may not hold in real contacts. The 25 electron barriers that were calculated at 0.6 eV or less, with 1.5 eV or more for holes, were 0.5 eV too low on average. About a fifth of the library was added after this comparison: most of its magnets, ordered alloys and semimetals, every crystal of over 24 atoms, and those with Pr, Nd or a noble gas. Eleven electron barriers with those metals, seven of them Cr's, were then 0.77 eV off, or 0.43 without Cr on BN, which was 2.2 eV too low. Three more were stopped unfinished.", "properties": {"electron barrier": {"bar": "missed, with an error in a change of substrate of 0.63 eV, against a bar of 0.40 and 1.31 for predicting no change", "least_change_taken_as_resolved": "0.65 eV"}, "hole barrier": {"bar": "missed, with an error in a change of substrate of 0.80 eV, against a bar of 0.40 and 1.71 for predicting no change", "least_change_taken_as_resolved": "0.8 eV"}}, "failed": {"a barrier's change between two metals on one substrate": "an error of 0.44 eV, against a bar of 0.40 and 0.38 for predicting no change", "work of separation": "an error in a change of 1.04 J/m², against a bar of 0.45 and 0.54 for predicting no change"}}, "known_limit": "Against measurements of liquid metals on crystals with a gap, this method's works of separation did worse than predicting no change. They are those of ideal, clean faces, and can be many times the measured ones, above all on diamond, SiC and nitrides.", "no_result": "In the learned potential PET-MAD the two crystals' atoms mix at once, so the search found no abrupt interface.", "run_times": ["r²SCAN+rVV10 potentials and edges of a bulk crystal in our DFT code (8 atoms): 6 s on 16 vCPUs (AMD EPYC).", "HSE06 band edges of a bulk crystal in our DFT code (8 atoms): 23 s on 16 vCPUs (AMD EPYC)."]}